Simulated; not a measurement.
{"formula": "La2Pt4AgP3", "space_group": "P-4m2", "property": "plasma frequency and Fermi velocity", "method": {"name": "r²SCAN", "program": "The DFT code and BoltzTraP2 26.3.1", "known_error": "In our tests on 28 metals, its plasma frequencies missed the measured ones by 13% in the median and were mostly too high, most of all in the magnets Fe and FeSn, at 1.7 and 2.6 times the measured."}, "notes": ["BoltzTraP2 interpolated the bands from 276 irreducible k-points. The sums over the Fermi surface are at 300 K, without spin–orbit coupling. The plasma frequency is Drude's, unscreened. All electrons are taken to have one mean free path λ, which isn't calculated. Correlations that make electrons heavier are left out."], "values": {"plasma_frequency_eV": 3.47, "rms_fermi_velocity_1e5_m_per_s": 4.03, "resistivity_times_mean_free_path_1e-16_ohm_m2": 18.5, "lowest_plasma_frequency_eV": 2.37, "highest_plasma_frequency_eV": 3.9, "resistivity_times_mean_free_path_along_best_axis_1e-16_ohm_m2": 15.2, "resistivity_times_mean_free_path_along_worst_axis_1e-16_ohm_m2": 33.1}, "structure": {"cell": {"a": 4.282, "c": 10.198}, "sites": [["La", "2g", 0, 0.5, 0.2449], ["Pt", "1a", 0, 0, 0], ["Pt", "1b", 0.5, 0.5, 0], ["Pt", "2g", 0, 0.5, 0.6503], ["Ag", "1c", 0.5, 0.5, 0.5], ["P", "1d", 0, 0, 0.5], ["P", "2g", 0, 0.5, 0.8762]], "relaxed_in": "r²SCAN", "starting_structure": "a guess, made by putting other elements into a known structure and scaling its cell"}, "ground_state": {"method": "r²SCAN", "program": "dft", "energy_above_hull_meV_per_atom": 182, "magnetic_order": "none"}, "notes_on_the_results": {"notes": ["The plasma frequency is 3.90 eV in the ab plane and 2.37 along c, with a root mean square of 3.47. On their own k-mesh, these sums have 0.53 states per eV and atom at the Fermi level.", "The resistivity times λ is 15.2 × 10⁻¹⁶ Ω m² in the ab plane and 33.1 along c, with a harmonic mean of 18.5."]}, "run_times": {"this_property": ["r²SCAN single point with band energies (10 atoms, 256 k-points, bands at 50 k-points): 26 s on 4 vCPUs (Intel Xeon).", "r²SCAN single point with band energies, 4 runs (10 atoms, 256 k-points): from 25 s (bands at 126 k-points) to 39 s (bands at 320 k-points) on 16 vCPUs (Intel Xeon), summing to 2.1 min.", "BoltzTraP2, band interpolation and Boltzmann transport, 3 runs (10 atoms, 6 bands): from 3 s (276 irreducible k-points) to 4 s (126 irreducible k-points) on 4 vCPUs (AMD EPYC), summing to 11 s.", "Together these used 37 vCPU-minutes."]}}